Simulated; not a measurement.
{"formula": "Ca2Rh3IrGe4", "space_group": "P-4m2", "property": "plasma frequency and Fermi velocity", "method": {"name": "r²SCAN", "program": "The DFT code and BoltzTraP2 26.3.1", "known_error": "In our tests on 28 metals, its plasma frequencies missed the measured ones by 13% in the median and were mostly too high, most of all in the magnets Fe and FeSn, at 1.7 and 2.6 times the measured."}, "notes": ["BoltzTraP2 interpolated the bands from 288 irreducible k-points. The sums over the Fermi surface are at 300 K, without spin–orbit coupling. The plasma frequency is Drude's, unscreened. All electrons are taken to have one mean free path λ, which isn't calculated. Correlations that make electrons heavier are left out."], "values": {"plasma_frequency_eV": 4.2, "rms_fermi_velocity_1e5_m_per_s": 6.77, "resistivity_times_mean_free_path_1e-16_ohm_m2": 19.9, "lowest_plasma_frequency_eV": 3.65, "highest_plasma_frequency_eV": 5.12, "resistivity_times_mean_free_path_along_best_axis_1e-16_ohm_m2": 15.7, "resistivity_times_mean_free_path_along_worst_axis_1e-16_ohm_m2": 22.8}, "structure": {"cell": {"a": 4.146, "c": 10.407}, "sites": [["Ca", "2g", 0, 0.5, 0.2507], ["Rh", "1a", 0, 0, 0], ["Rh", "1b", 0.5, 0.5, 0], ["Rh", "1c", 0.5, 0.5, 0.5], ["Ir", "1d", 0, 0, 0.5], ["Ge", "2g", 0, 0.5, 0.6242], ["Ge", "2g", 0, 0.5, 0.877]], "relaxed_in": "r²SCAN", "starting_structure": "a guess, made by putting other elements into another crystal's structure, and relaxing or resizing it with learned potentials"}, "ground_state": {"method": "r²SCAN", "program": "dft", "energy_above_hull_meV_per_atom": 0, "magnetic_order": "none"}, "notes_on_the_results": {"notes": ["The plasma frequency is 3.65 eV in the ab plane and 5.12 along c, with a root mean square of 4.20. On their own k-mesh, these sums have 0.26 states per eV and atom at the Fermi level.", "The resistivity times λ is 22.8 × 10⁻¹⁶ Ω m² in the ab plane and 15.7 along c, with a harmonic mean of 19.9."]}, "run_times": {"this_property": ["r²SCAN single point with band energies (10 atoms, 256 k-points, bands at 50 k-points): 21 s on 4 vCPUs (AMD EPYC).", "r²SCAN single point with band energies, 4 runs (10 atoms, 256 k-points): from 14 s (bands at 126 k-points) to 37 s (bands at 320 k-points) on 16 vCPUs (AMD EPYC), summing to 1.8 min.", "BoltzTraP2, band interpolation and Boltzmann transport, 3 runs (10 atoms, 7 bands): from 6 s (288 irreducible k-points) to 8 s (126 irreducible k-points) on 4 vCPUs (Intel Xeon), summing to 22 s.", "Together these used 31 vCPU-minutes."]}}